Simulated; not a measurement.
{"formula": "Ti6Mn5In", "space_group": "Immm", "property": "Bader charges", "method": {"name": "r²SCAN, with Bader's analysis of the density", "program": "our DFT code", "known_error": "In our tests on over 100 crystals, our DFT code's and VASP's mean charges of an element differed by 0.01 e in the median, and by about 0.3 e at most, in perchlorates, where our DFT code's match a calculation with all the electrons."}, "notes": ["Sites are numbered by element in the order of the structure's list, and are given only where an element's atoms differ by 0.05 e or more.", "A Bader charge is not an oxidation state: in a salt it's usually smaller, and in an alloy it also counts how the atoms share the space.", "Our own script averages the atoms' charges, and gives any maximum of the density on a bond between two like atoms of a non-metal or metalloid to those atoms.", "Electrons between the atoms, as in an electride, count as an atom's unless the density has a maximum there.", "The remaining notes are on the crystal's structure and ground state.", "r²SCAN can give a metal moments that are too large, or that the real one lacks, and can choose the wrong order.", "r²SCAN's large moments on Mn made several metals' volumes over 5% too large in our tests."], "structure": {"cell": {"a": 4.393, "b": 6.419, "c": 13.264}, "sites": [["Ti", "4g", 0, 0.2159, 0], ["Ti", "8l", 0, 0.2666, 0.3285], ["Mn", "2b", 0, 0.5, 0.5], ["Mn", "4i", 0, 0, 0.1727], ["Mn", "4j", 0.5, 0, 0.3346], ["In", "2c", 0.5, 0.5, 0]], "relaxed_in": "r²SCAN", "starting_structure": "a guess, made by putting other elements into a known structure and scaling its cell"}, "values": {"mean_charges_e": {"Ti": 0.99, "Mn": -0.97, "In": -1.11}, "charges_of_unlike_sites_e": {"Mn1": -1.15, "Mn2": -1.06, "Mn3": -0.79}, "mean_basin_volumes_Å3": {"Ti": 11.9, "Mn": 18.4, "In": 23.8}}, "ground_state": {"method": "r²SCAN", "program": "our DFT code", "energy_above_hull_meV_per_atom": 51, "magnetic_order": "ferrimagnetic"}, "run_times": {"this_property": ["Our DFT code, r²SCAN single point with Bader charges (12 atoms, 480 k-points, spin-polarised): 33 s on 16 vCPUs (AMD EPYC)."]}}